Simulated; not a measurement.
{"property": "wetting of a surface by a metal: the energies of its first pseudomorphic layers", "metal": "Rh", "substrate": "Mo(100)", "series": ["Whole layers on Mo(100), by the metal", "Whole layers of Rh, by the substrate"], "slab": "The slab was cut from the bulk crystal, and its lowest 2 atoms are held. Its cell has 10 atoms.", "method": "Plane-wave PAW DFT, with a dipole correction, a 15×15 k-mesh and 0.15 eV of Gaussian smearing, from which the energies are extrapolated to none. r²SCAN+rVV10 (cutoff 450 eV) chose the structures. PBEsol (420 eV), rev-vdW-DF2 (420 eV) and RPBE (420 eV) relaxed those again wherever they give a value, with no wider search. Each of these has its own lattice constant. In the DFT code each final energy had a search for lower electronic states with collinear spins, which doesn't try every magnetic order. There is no spin–orbit, zero-point or thermal term, and no vibrations were calculated. The free atom is in each method's lowest state, which needn't be the real atom's.", "search": "Each layer has one atom in the face's smallest cell. It was relaxed from each deep hollow of the best stack so far. Each method then relaxed the best again from a shifted start with no symmetry, while the other places may be saddles. The buried layer began as the first, with its atom and the substrate's top one swapped. The face's smallest cell allows nothing with a longer period, such as a slightly denser or looser layer, a dislocation, a ripple, or an alloy or antiferromagnetic order within a layer, any of which could lie lower. The clean face is unreconstructed too, which favours wetting where the real one reconstructs.", "definitions": "A layer's energy is the best stack's with it less the best without it, for each atom, over the unstrained bulk metal. If the first is negative, a whole layer is lower than large islands on this bare surface, so the metal wets it in equilibrium. If it's positive, this pseudomorphic layer alone doesn't wet.", "known_errors": "This method missed our own mark against measurements. In r²SCAN+rVV10 the first layer's sign gave the observed growth in 29 of 35 pairs, and wrongly said 'wets' in 1 and 'does not wet' in 5, while guessing that metals alone are wetted gets 29. Most of the latter misses are cobalt's. Real growth needn't be in equilibrium, and no nitride or carbide was among those pairs. On twelve of their own faces, metals' layers, which should be zero, were within 0.04 eV of it (about 1% of their cohesive energies). The smallest cell can hold a layer that isn't stable. Growing a stack layer by layer can miss a lower one. ", "doubts": ["Some of these results are doubtful; see the notes after them."], "layers'_energies_over_the_bulk_metal_eV": {"layer 1": {"r²SCAN+rVV10": -0.78, "PBEsol": -0.73, "rev-vdW-DF2": -0.74, "RPBE": -0.8}, "layer 2": {"r²SCAN+rVV10": 0.4, "PBEsol": 0.42, "rev-vdW-DF2": 0.39, "RPBE": 0.35}, "layer 3": {"r²SCAN+rVV10": 0.29, "PBEsol": 0.35, "rev-vdW-DF2": 0.32, "RPBE": 0.3}}, "agreement_on_the_sign": {"layer 1": "all 4 methods agree", "layer 2": "all 4 methods agree", "layer 3": "all 4 methods agree"}, "first_layer's_change_of_the_surface_energy_J_per_m2": {"r²SCAN+rVV10": -1.27, "PBEsol": -1.19, "rev-vdW-DF2": -1.2, "RPBE": -1.27}, "first_layer's_binding_against_free_atoms_eV": {"r²SCAN+rVV10": 6.57, "PBEsol": 7.4, "rev-vdW-DF2": 6.85, "RPBE": 5.79}, "first_layer_buried_under_the_substrate's_top_layer_over_lying_on_it_eV": {"r²SCAN+rVV10": 1.27, "PBEsol": 1.17, "rev-vdW-DF2": 1.16, "RPBE": 1.22}, "free_atom's_unpaired_electrons": {"r²SCAN+rVV10": 3.0, "PBEsol": 3.0, "rev-vdW-DF2": 3.0, "RPBE": 3.0}, "bulk_metal_cohesive_energy_eV": {"r²SCAN+rVV10": 5.79, "PBEsol": 6.68, "rev-vdW-DF2": 6.11, "RPBE": 4.99}, "in_r²SCAN+rVV10": {"surface_cell_ang": [[3.143, 0.0], [0.0, 3.143]], "bulk_metal": "fcc, with a = 3.788 Å", "principal_strains_of_the_layers_percent": {"against its own fcc (100)": [17.3, 17.3], "against bcc (100) at the same volume per atom": [4.5, 4.5]}, "clean_slab": {"work_function_eV": 3.92}, "with 1 layer": {"neighbours_beneath_from_the_first_layer_up": ["4 Mo at 2.56 Å and 1 Mo at 2.84 Å, and straight above Mo at a depth of 2.84 Å"], "bader_charges_from_the_first_layer_up_e": [-0.65], "Hirshfeld_moments_from_the_first_layer_up_muB": [0.08], "top_layer's_d_band_centre_within_-10_to_8_eV_of_the_Fermi_level_eV": -2.19, "work_function_eV": 4.91, "atoms_ang": ["Mo 0.000 0.000 2.000", "Mo 1.572 1.572 3.572", "Mo 0.000 0.000 5.118", "Mo 1.572 1.572 6.707", "Mo 0.000 0.000 8.268", "Mo 1.572 1.572 9.847", "Mo 0.000 0.000 11.400", "Mo 1.572 1.572 13.005", "Mo 0.000 0.000 14.556", "Mo 1.572 1.572 16.131", "Rh 3.144 3.144 17.394"]}, "with 2 layers": {"neighbours_beneath_from_the_first_layer_up": ["4 Mo at 2.54 Å and 1 Mo at 2.85 Å, and straight above Mo at a depth of 2.85 Å", "1 Mo at 2.61 Å and 4 Rh at 2.62 Å, and straight above Mo at a depth of 2.61 Å"], "bader_charges_from_the_first_layer_up_e": [-0.46, -0.19], "Hirshfeld_moments_from_the_first_layer_up_muB": [-0.04, -0.33], "top_layer's_d_band_centre_within_-10_to_8_eV_of_the_Fermi_level_eV": -1.44, "work_function_eV": 4.63, "atoms_ang": ["Mo 0.000 0.000 2.000", "Mo 1.572 1.572 3.572", "Mo 0.000 0.000 5.119", "Mo 1.571 1.571 6.706", "Mo -0.001 -0.001 8.271", "Mo 1.571 1.571 9.852", "Mo -0.001 -0.001 11.406", "Mo 1.570 1.570 13.005", "Mo -0.002 -0.002 14.555", "Mo 1.570 1.570 16.169", "Rh 3.142 3.142 17.402", "Rh 4.714 4.714 18.783"]}, "with 3 layers": {"neighbours_beneath_from_the_first_layer_up": ["4 Mo at 2.56 Å and 1 Mo at 2.86 Å, and straight above Mo at a depth of 2.86 Å", "4 Rh at 2.68 Å and 1 Mo at 2.77 Å, and straight above Mo at a depth of 2.77 Å", "4 Rh at 2.58 Å and 1 Rh at 2.81 Å, and straight above Rh at a depth of 2.81 Å"], "bader_charges_from_the_first_layer_up_e": [-0.5, -0.1, -0.04], "Hirshfeld_moments_from_the_first_layer_up_muB": [-0.04, -0.55, -1.14], "top_layer's_d_band_centre_within_-10_to_8_eV_of_the_Fermi_level_eV": -1.75, "work_function_eV": 4.44, "atoms_ang": ["Mo 0.000 0.000 2.000", "Mo 1.572 1.572 3.572", "Mo -0.001 -0.001 5.123", "Mo 1.570 1.570 6.704", "Mo -0.002 -0.002 8.275", "Mo 1.570 1.570 9.848", "Mo -0.003 -0.003 11.408", "Mo 1.569 1.569 12.997", "Mo -0.003 -0.003 14.561", "Mo 1.568 1.568 16.149", "Rh 3.140 3.140 17.418", "Rh 4.711 4.711 18.919", "Rh 6.283 6.283 20.223"]}, "with the buried layer": {"top_atoms_ang": ["Mo 1.572 1.572 13.010", "Mo 0.000 0.000 14.495", "Rh 1.572 1.572 16.131", "Mo 3.143 3.143 17.270"]}}, "notes_on_the_results": {"doubts": ["The clean slab is magnetic in r²SCAN+rVV10, which may be an artefact, and the energies there include whatever of that magnetism the metal quenches."]}, "run_times": ["r²SCAN+rVV10 relaxation of a bulk metal in the DFT code, 2 runs (1 atoms): 9 s each on 8 vCPUs (AMD EPYC).", "r²SCAN+rVV10 relaxation of a clean slab (10 atoms): 305 s on 16 vCPUs (AMD EPYC).", "r²SCAN+rVV10 relaxation of whole layers, with the search for lower states, in the DFT code, 4 runs (11 to 13 atoms): 273 to 354 s each on 8 vCPUs (AMD EPYC).", "r²SCAN+rVV10 relaxation of whole layers from a shifted start, with no symmetry, in the DFT code, 8 runs (11 to 13 atoms): 145 to 717 s each on 8 vCPUs (AMD EPYC, Intel Xeon).", "PBEsol relaxation of a bulk metal in the DFT code, 2 runs (1 atoms): 7 to 8 s each on 8 vCPUs (AMD EPYC).", "PBEsol relaxation of a clean slab (10 atoms): 18 s on 16 vCPUs (AMD EPYC).", "PBEsol relaxation of whole layers, with the search for lower states, in the DFT code, 4 runs (11 to 13 atoms): 85 to 112 s each on 8 vCPUs (AMD EPYC).", "PBEsol relaxation of whole layers from a shifted start, with no symmetry, in the DFT code, 4 runs (11 to 13 atoms): 37 to 77 s each on 8 vCPUs (AMD EPYC).", "rev-vdW-DF2 relaxation of a bulk metal in the DFT code, 2 runs (1 atoms): 7 to 8 s each on 8 vCPUs (AMD EPYC).", "rev-vdW-DF2 relaxation of a clean slab (10 atoms): 24 s on 16 vCPUs (AMD EPYC).", "rev-vdW-DF2 relaxation of whole layers, with the search for lower states, in the DFT code, 4 runs (11 to 13 atoms): 91 to 177 s each on 8 vCPUs (AMD EPYC).", "rev-vdW-DF2 relaxation of whole layers from a shifted start, with no symmetry, in the DFT code, 4 runs (11 to 13 atoms): 35 to 59 s each on 8 vCPUs (AMD EPYC).", "RPBE relaxation of a bulk metal in the DFT code, 2 runs (1 atoms): 7 to 8 s each on 8 vCPUs (AMD EPYC).", "RPBE relaxation of a clean slab (10 atoms): 20 s on 16 vCPUs (AMD EPYC).", "RPBE relaxation of whole layers, with the search for lower states, in the DFT code, 4 runs (11 to 13 atoms): 122 to 194 s each on 8 vCPUs (AMD EPYC).", "RPBE relaxation of whole layers from a shifted start, with no symmetry, in the DFT code, 4 runs (11 to 13 atoms): 41 to 65 s each on 8 vCPUs (AMD EPYC).", "r²SCAN+rVV10 single point of a clean slab, with the search for lower states, in the DFT code (10 atoms): 146 s on 16 vCPUs (AMD EPYC).", "r²SCAN+rVV10 states of a free atom in the DFT code (1 atoms): 35 s on 8 vCPUs (AMD EPYC).", "PBEsol single point of a clean slab, with the search for lower states, in the DFT code (10 atoms): 52 s on 16 vCPUs (AMD EPYC).", "PBEsol states of a free atom in the DFT code (1 atoms): 15 s on 8 vCPUs (AMD EPYC).", "rev-vdW-DF2 single point of a clean slab, with the search for lower states, in the DFT code (10 atoms): 54 s on 16 vCPUs (AMD EPYC).", "rev-vdW-DF2 states of a free atom in the DFT code (1 atoms): 26 s on 8 vCPUs (AMD EPYC).", "RPBE single point of a clean slab, with the search for lower states, in the DFT code (10 atoms): 62 s on 16 vCPUs (AMD EPYC).", "RPBE states of a free atom in the DFT code (1 atoms): 13 s on 8 vCPUs (AMD EPYC)."]}